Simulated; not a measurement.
{"property": "binding of a point defect to a dislocation", "host": "W", "host_structure": "bcc", "dislocation": "⟨100⟩ edge dislocation", "burgers_vector": "⟨100⟩, 3.15 Å long", "line": "⟨011⟩", "glide_plane": "{011}", "defect": "interstitial F", "series": ["Interstitials at the ⟨100⟩ edge dislocation in W, by defect", "Interstitial F at the dislocations of W, by dislocation", "Interstitial F at the ⟨100⟩ edge dislocation in bcc elements, by host"], "definition": "The defect's energy in the perfect crystal less that at its best place found at the core, each over the same cell without it, so that a positive value means attraction. The defect is defined by the atoms added and removed, and may take any shape.", "cell": "A periodic cell of 588 atoms, 8.9 Å long along the line, has two straight dislocations of opposite sign. Each lies 20 Å from the nearest other, and the cell was strained to cancel its mean normal stresses across the line, which leaves shear stresses of up to 0.7 GPa. One dislocation takes the defect.", "method": "Plane-wave PAW DFT in our DFT code, at 0 K, with no vibrations or spin–orbit coupling. Every run has a cutoff of 330 eV (the middle of its fade, and below the program's default for many elements), with our DFT code's larger frozen core for W, and Gaussian smearing of 0.25 eV. PBEsol relaxed the structures, at its own lattice. The values in r²SCAN and RPBE are single points on those, scaled to each one's own volume. Each supercell's energy follows our DFT code's search for lower electronic states, magnetic ones included. The reference is a perfect supercell of 252 atoms with the same length along the line. Forces are under 0.02 eV/Å, with the atoms over 11 Å across the line from the defect held, on a 1×1×2 k-mesh that is shifted by a quarter step. Half-shifted meshes of 2×2×7 and 3×3×7 in the two cells, run from the same moments with no new search, change PBEsol's binding by -0.05 eV, which is added to each method's value. They also decide between places within 0.08 eV.", "search": "At the core the learned potential PET-MAD made 88 relaxations, from unlike hollows and other places and from random leaps. DFT relaxed 4 structures: the lowest of those. The perfect crystal was searched likewise, with 3 in DFT.", "known_errors": "This kind of calculation narrowly missed its check against measurements. r²SCAN gave 9 of 13 bindings within a factor of 1.5 (median error 18%), while H in Al, N in Fe, O in Ta and Ag in Al were 36 to 70% too weak. Differences between like cases had 13 of 16 signs right, but a median error of 53%, where 50% was allowed. That covers only the hosts Al, Fe, Ni, Cu, Ag, Ta and W. In a test with embedded-atom potentials, this cell bound a vacancy 3% more strongly in W and 0% more strongly in Fe than a cell over twice as wide. In 5 DFT repeats, a line at least half as long again changed the binding by 0.015 eV (3%) on average. In 11 random cases, a search twice as wide and from another seed changed none by over 0.03 eV (3%). On nine bindings in Al, Cu, Mo and W, eight of them in smaller cells, r²SCAN in VASP differed by 0.012 eV (2%) on average, and by at most 0.035 eV (9%). On 27 in Al, Nb and Ta it differed by 0.029 eV (4%) on average, and most for Fe, whose moments differed too: by 0.12 eV (14%) in Ta, and by 0.23 eV in Nb, where our DFT code found no binding. In 58 tests of r²SCAN, PBEsol and RPBE on small cells, these settings gave forces within 0.5% of those at 600 eV with the default cores.", "binding_energy_eV": {"PBEsol": 4.87, "r²SCAN": 5.07, "RPBE": 4.88}, "agreement": "All find attraction. They span 0.20 eV, or 4% of their mean size.", "by_place": {"about": "PBEsol's binding at each unlike place that it relaxed, on the relaxations' mesh, plus the finer meshes' change of the best place's binding. So the other rows can be 0.1 eV off.", "columns": ["x from the core's middle (Å)", "y", "the clean site's volume (% over the crystal's)", "nearest atoms", "binding (eV)"], "rows": [[0.1, 1.7, 14.2, "4 W at 2.19–2.28 Å", 4.87], [0.0, 0.4, 10.6, "4 W at 2.16–2.29 Å", 4.23]]}, "structures_in_PBEsol": {"about": "Of the main states. Atoms are given in Å from the guest, with z along the line, and at the core y normal to {011}. The crystal's nearest neighbours are 2.73 Å apart. An interstitial's clean site is the six nearest atoms of the clean cell. A Löwdin charge depends on its basis, and suits only a comparison of the two places.", "clean_core": {"atoms_unlike_the_crystal's_by_common_neighbour_analysis_in_4.46_ang_of_line": {"other": 10}}, "at_the_core": {"ang_from_the_core's_middle": 1.7, "side": "away from the extra half-plane (stretched)", "clean_site's_Voronoi_volume_percent_over_the_crystal's": 14.2, "nearest_atoms": "4 W at 2.19–2.28 Å", "host_atoms_that_moved_over_0.3_bonds": 1, "Lowdin_charge_e": -0.39, "moment_added_to_the_cell_muB": 0.0, "atoms": ["F 0.00 0.00 0.00", "W -1.72 -0.62 -1.21", "W 1.13 1.42 -1.26", "W 0.79 -0.69 1.96", "W -1.26 1.51 1.15", "W 2.72 1.48 1.08", "W -0.69 -3.01 -1.20", "W 0.75 -3.12 0.99", "W 3.14 -0.60 -1.19", "W -3.26 -0.49 1.07", "W -2.96 1.66 -1.18", "W -2.07 -2.80 1.04", "W 0.83 1.43 3.33", "W -1.57 -0.52 3.35", "W 0.75 3.55 1.07", "W 1.35 -0.66 -3.49", "W -1.04 1.43 -3.38", "W 2.11 -2.97 -1.23", "W -0.91 3.59 -1.17"]}, "in_the_perfect_crystal": {"nearest_atoms": "4 W at 2.01 Å", "host_atoms_that_moved_over_0.3_bonds": 0, "Lowdin_charge_e": -0.27, "moment_added_to_the_cell_muB": 0.0, "atoms": ["F 0.00 0.00 0.00", "W -0.89 -1.28 1.26", "W 0.91 1.28 1.26", "W -0.89 1.27 -1.28", "W 0.90 -1.27 -1.28", "W -2.41 1.13 1.11", "W 2.42 -1.13 1.11", "W -2.41 -1.13 -1.13", "W 2.42 1.13 -1.13", "W -0.79 1.12 3.34", "W 0.80 -1.12 3.34", "W -0.79 3.36 1.10", "W 0.80 -3.36 1.10", "W -0.79 -1.12 -3.36", "W -0.79 -3.36 -1.12", "W 0.80 1.12 -3.36", "W 0.80 3.36 -1.12"]}}, "run_times": ["PBEsol relaxation of the host alone in the dipole's cell, with a search for lower electronic states, in our DFT code (588 atoms): 131 s on one H200.", "a search of a defect's sites and shapes, with the learned potential PET-MAD, 2 runs (252 to 588 atoms): 331 to 735 s each on 16 vCPUs (AMD EPYC).", "PBEsol relaxation of the defect in the dipole's cell, with a search for lower electronic states, in our DFT code, 4 runs (589 atoms): 124 to 140 s each on one H100.", "PBEsol relaxation of the host after the guest has left, in the dipole's cell, with a search for lower electronic states, in our DFT code (588 atoms): 126 s on one H100.", "PBEsol single point of the host alone in the dipole's cell, on a finer mesh, in our DFT code (588 atoms): 66 s on one H200.", "PBEsol single point of the defect in the dipole's cell, on a finer mesh, in our DFT code (589 atoms): 67 s on one H100.", "r²SCAN single point of the defect in the dipole's cell, with a search for lower electronic states, in our DFT code (589 atoms): 193 s on one H100.", "r²SCAN single point of the host alone in the dipole's cell, with a search for lower electronic states, in our DFT code (588 atoms): 182 s on one H200.", "RPBE single point of the defect in the dipole's cell, with a search for lower electronic states, in our DFT code (589 atoms): 103 s on one H100.", "RPBE single point of the host alone in the dipole's cell, with a search for lower electronic states, in our DFT code (588 atoms): 100 s on one H200.", "PBEsol relaxation of the host alone in the perfect supercell, with a search for lower electronic states, in our DFT code (252 atoms): 553 s on 16 vCPUs (AMD EPYC).", "PBEsol relaxation of the defect in the perfect supercell, with a search for lower electronic states, in our DFT code, 3 runs (253 atoms): 27 to 37 s each on one H100.", "PBEsol single point of the host alone in the perfect supercell, on a finer mesh, in our DFT code (252 atoms): 38 s on one H200.", "PBEsol single point of the defect in the perfect supercell, on a finer mesh, in our DFT code (253 atoms): 29 s on one H100.", "r²SCAN single point of the defect in the perfect supercell, with a search for lower electronic states, in our DFT code (253 atoms): 37 s on one H100.", "r²SCAN single point of the host alone in the perfect supercell, with a search for lower electronic states, in our DFT code (252 atoms): 1,137 s on 16 vCPUs (AMD EPYC).", "RPBE single point of the defect in the perfect supercell, with a search for lower electronic states, in our DFT code (253 atoms): 24 s on one H100.", "RPBE single point of the host alone in the perfect supercell, with a search for lower electronic states, in our DFT code (252 atoms): 642 s on 16 vCPUs (AMD EPYC)."]}